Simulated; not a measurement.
{"series": "Core-level shifts of the host's atoms around a guest on a site of Ga next to an interstitial O in β-Ga₂O₃", "what_changes": "the guest and the charge, and with them at times the shape or the kind of site", "about": "These values are gathered from the members' own records, and the series may have further members that aren't given here. A pair of members is compared in the methods that have both. The methods disagree on it if two put it in opposite orders, each by more than any stated margin, and it's otherwise too close to tell if one is within that margin. Signs are counted likewise. A percentage is null where the mean size is within the margin. Agreement between methods doesn't show that they're right.", "quantities": [{"quantity": "the O 1s shift of any O that is bonded to H, or else of the defect's own O, or else of the one whose bonds it changes most, or if our count of bonds finds none, of the one within 5.5 Å that has the largest initial-state shift, against its own site in the perfect crystal (or, if it's on none, the mean of the sites), in eV", "methods_and_checks": ["Each is a ΔSCF shift in VASP, with a whole core hole, on r²SCAN's structure in a cell of 170 sites, and is positive for a higher binding energy. A small v is a vacancy. This method missed its lab check: r²SCAN's shifts of hosts' atoms were a mean 56% off those measured for the same bonds at surfaces, at interfaces and in films, mostly too large at charged defects and too small at neutral ones, and its shifts of guests were 89% off. That of Si–H in silicon had the wrong sign, and no metal's line was checked."], "members": [{"member": "Al_Ga–O_i(-2)", "note": "The O is part of the defect itself, on no site of O's own or sharing one, and has 4 Ga at 2.03 to 2.07 Å and 3 O at 2.38 to 2.41 Å. The site of Ga that holds Al is of kind 2 of 2, which has 6 O at 1.94 to 2.08 Å in the perfect crystal.", "r²SCAN": -2.26, "HSE06": -2.28, "PBEsol": -2.15}, {"member": "Al_Ga–O_i(0)", "note": "The O is part of the defect itself, on no site of O's own or sharing one, and has 1 O at 1.46 Å and 1 Ga at 1.92 Å. The site of Ga that holds Al is of kind 2 of 2, which has 6 O at 1.94 to 2.07 Å in the perfect crystal. The site of O that holds O and O is of kind 3 of 3, which has 3 Ga at 1.84 to 1.94 Å in the perfect crystal.", "r²SCAN": 1.1, "HSE06": 1.22, "PBEsol": 1.03}, {"member": "Ge_Ga–O_i(+1)", "note": "The O is part of the defect itself, on no site of O's own or sharing one, and has 1 O at 1.43 Å and 1 Ge at 1.85 Å. The site of Ga that holds Ge is of kind 2 of 2, which has 6 O at 1.94 to 2.08 Å in the perfect crystal. The site of O that holds O and O is of kind 3 of 3, which has 3 Ga at 1.84 to 1.94 Å in the perfect crystal.", "r²SCAN": 1.96, "HSE06": 2.08, "PBEsol": 1.88}, {"member": "Ge_Ga–O_i(-1)", "note": "The O is part of the defect itself, on no site of O's own or sharing one, and has 1 Ge at 1.81 Å, 2 Ga at 1.92 to 2.04 Å and 2 O at 2.30 to 2.33 Å. The site of Ga that holds Ge is of kind 1 of 2, which has 4 O at 1.84 to 1.87 Å in the perfect crystal.", "r²SCAN": -1.92, "HSE06": -1.92, "PBEsol": -1.8}, {"member": "Hf_Ga–O_i(+1)", "note": "The O is part of the defect itself, on no site of O's own or sharing one, and has 1 O at 1.54 Å, 1 Ga at 2.05 Å and 1 Hf at 2.12 Å. The site of Ga that holds Hf is of kind 2 of 2, which has 6 O at 1.94 to 2.07 Å in the perfect crystal. The site of O that holds O and O is of kind 3 of 3, which has 3 Ga at 1.84 to 1.94 Å in the perfect crystal. With the hole the far atoms feel only part of the charge that they do of a hole in the perfect crystal (71% in PBEsol). So some charge may have fallen towards that hole, or another final state may lie close by, and this shift is less sure.", "r²SCAN": 1.87, "HSE06": 2.22, "PBEsol": 1.71}, {"member": "Hf_Ga–O_i(-1)", "note": "The O is part of the defect itself, on no site of O's own or sharing one, and has 2 Ga at 1.91 to 1.92 Å, 1 Hf at 2.04 Å and 4 O at 2.28 to 2.47 Å. The site of Ga that holds Hf is of kind 2 of 2, which has 6 O at 1.94 to 2.07 Å in the perfect crystal.", "r²SCAN": -2.22, "HSE06": -2.24, "PBEsol": -2.06}, {"member": "In_Ga–O_i(-2)", "note": "The O is part of the defect itself, on no site of O's own or sharing one, and has 2 Ga at 1.93 to 1.95 Å, 1 In at 2.16 Å and 2 O at 2.40 to 2.46 Å. The empty site of O is of kind 3 of 3, which has 3 Ga at 1.84 to 1.94 Å in the perfect crystal. The site of Ga that holds In is of kind 2 of 2, which has 6 O at 1.94 to 2.07 Å in the perfect crystal.", "r²SCAN": -2.41, "HSE06": -2.44, "PBEsol": -2.31}, {"member": "Si_Ga–O_i(+1)", "note": "The O is part of the defect itself, on no site of O's own or sharing one, and has 1 O at 1.44 Å and 1 Si at 1.65 Å. The site of Ga that holds Si is of kind 1 of 2, which has 4 O at 1.84 to 1.87 Å in the perfect crystal. The site of O that holds O and O is of kind 3 of 3, which has 3 Ga at 1.84 to 1.94 Å in the perfect crystal.", "r²SCAN": 2.5, "HSE06": 2.64, "PBEsol": 2.36}, {"member": "Si_Ga–O_i(-1)", "note": "The O is part of the defect itself, on no site of O's own or sharing one, and has 1 Si at 1.70 Å, 2 Ga at 1.90 to 2.02 Å and 1 O at 2.22 Å. The site of Ga that holds Si is of kind 1 of 2, which has 4 O at 1.84 to 1.87 Å in the perfect crystal.", "r²SCAN": -1.86, "HSE06": -1.87, "PBEsol": -1.76}, {"member": "Sn_Ga–O_i(-1)", "note": "The O is part of the defect itself, on no site of O's own or sharing one, and has 2 Ga at 1.95 to 2.00 Å, 1 Sn at 2.07 Å and 3 O at 2.36 to 2.54 Å. The empty site of O is of kind 3 of 3, which has 3 Ga at 1.84 to 1.94 Å in the perfect crystal. The site of Ga that holds Sn is of kind 2 of 2, which has 6 O at 1.94 to 2.07 Å in the perfect crystal.", "r²SCAN": -1.71, "HSE06": -1.72, "PBEsol": -1.64}, {"member": "Ti_Ga–O_i(+1)", "note": "The O is part of the defect itself, on no site of O's own or sharing one, and has 1 O at 1.50 Å, 1 Ti at 2.00 Å and 1 Ga at 2.08 Å. The site of Ga that holds Ti is of kind 2 of 2, which has 6 O at 1.94 to 2.07 Å in the perfect crystal. The site of O that holds O and O is of kind 3 of 3, which has 3 Ga at 1.84 to 1.94 Å in the perfect crystal. With the hole the far atoms feel only part of the charge that they do of a hole in the perfect crystal (70% in PBEsol). So some charge may have fallen towards that hole, or another final state may lie close by, and this shift is less sure.", "r²SCAN": 2.06, "HSE06": 2.36, "PBEsol": 1.93}, {"member": "Ti_Ga–O_i(-1)", "note": "The O is part of the defect itself, on no site of O's own or sharing one, and has 1 Ti at 1.91 Å, 2 Ga at 1.93 Å and 4 O at 2.22 to 2.48 Å. The site of Ga that holds Ti is of kind 2 of 2, which has 6 O at 1.94 to 2.07 Å in the perfect crystal.", "r²SCAN": -2.04, "HSE06": -2.03, "PBEsol": -1.91}, {"member": "Zr_Ga–O_i(+1)", "note": "The O is part of the defect itself, on no site of O's own or sharing one, and has 1 O at 1.53 Å, 1 Ga at 2.05 Å and 1 Zr at 2.12 Å. The site of Ga that holds Zr is of kind 2 of 2, which has 6 O at 1.94 to 2.07 Å in the perfect crystal. The site of O that holds O and O is of kind 3 of 3, which has 3 Ga at 1.84 to 1.94 Å in the perfect crystal. With the hole the far atoms feel only part of the charge that they do of a hole in the perfect crystal (71% in PBEsol). So some charge may have fallen towards that hole, or another final state may lie close by, and this shift is less sure.", "r²SCAN": 1.88, "HSE06": 2.21, "PBEsol": 1.72}, {"member": "Zr_Ga–O_i(-1)", "note": "The O is part of the defect itself, on no site of O's own or sharing one, and has 2 Ga at 1.91 to 1.92 Å, 1 Zr at 2.04 Å and 4 O at 2.29 to 2.46 Å. The site of Ga that holds Zr is of kind 2 of 2, which has 6 O at 1.94 to 2.07 Å in the perfect crystal.", "r²SCAN": -2.22, "HSE06": -2.24, "PBEsol": -2.07}], "agreement": {"margin": 0.1, "all methods": {"on_each_member's_sign": {"agree": 14, "disagree": 0}, "on_each_pair's_order": {"agree": 83, "disagree": 2, "too_close_to_tell": 6}}, "HSE06 against r²SCAN": {"on_each_member's_sign": {"agree": 14, "disagree": 0}, "on_each_pair's_order": {"agree": 83, "disagree": 0, "too_close_to_tell": 8}, "mean_difference": 0.09, "mean_absolute_difference_as_percent_of_the_mean_size": 5.3, "mean_absolute_difference_in_changes_between_members_as_percent_of_their_mean_size": 6.7}, "PBEsol against r²SCAN": {"on_each_member's_sign": {"agree": 14, "disagree": 0}, "on_each_pair's_order": {"agree": 83, "disagree": 0, "too_close_to_tell": 8}, "mean_difference": 0.0143, "mean_absolute_difference_as_percent_of_the_mean_size": 6.0, "mean_absolute_difference_in_changes_between_members_as_percent_of_their_mean_size": 6.4}}}, {"quantity": "the Ga 2p shift of the defect's own Ga, or else of the one whose bonds it changes most, or if our count of bonds finds none, of the one within 5.5 Å that has the largest initial-state shift, against its own site in the perfect crystal (or, if it's on none, the mean of the sites), in eV", "methods_and_checks": ["Each is a ΔSCF shift in VASP, with a whole core hole, on r²SCAN's structure in a cell of 170 sites, and is positive for a higher binding energy. A small v is a vacancy. This method missed its lab check: r²SCAN's shifts of hosts' atoms were a mean 56% off those measured for the same bonds at surfaces, at interfaces and in films, mostly too large at charged defects and too small at neutral ones, and its shifts of guests were 89% off. That of Si–H in silicon had the wrong sign, and no metal's line was checked."], "members": [{"member": "Al_Ga–O_i(-2)", "note": "The Ga is on or near a site of its own, 2.1 Å from the nearest part of the defect, and has 5 O at 1.85 to 2.06 Å. The site of Ga that holds Al is of kind 2 of 2, which has 6 O at 1.94 to 2.08 Å in the perfect crystal.", "r²SCAN": -1.02, "HSE06": -1.04, "PBEsol": -1.02}, {"member": "Ge_Ga–O_i(-1)", "note": "The Ga is on or near a site of its own, 1.9 Å from the nearest part of the defect, and has 5 O at 1.87 to 1.95 Å. The site of Ga that holds Ge is of kind 1 of 2, which has 4 O at 1.84 to 1.87 Å in the perfect crystal.", "r²SCAN": -0.76, "HSE06": -0.77, "PBEsol": -0.76}, {"member": "Hf_Ga–O_i(+1)", "note": "The Ga is on or near a site of its own, 2.1 Å from the nearest part of the defect, and has 5 O at 1.82 to 2.05 Å. The site of Ga that holds Hf is of kind 2 of 2, which has 6 O at 1.94 to 2.07 Å in the perfect crystal. The site of O that holds O and O is of kind 3 of 3, which has 3 Ga at 1.84 to 1.94 Å in the perfect crystal.", "r²SCAN": 0.77, "HSE06": 0.81, "PBEsol": 0.7}, {"member": "Hf_Ga–O_i(-1)", "note": "The Ga is on or near a site of its own, 1.9 Å from the nearest part of the defect, and has 5 O at 1.89 to 1.91 Å. The site of Ga that holds Hf is of kind 2 of 2, which has 6 O at 1.94 to 2.07 Å in the perfect crystal.", "r²SCAN": -0.96, "HSE06": -0.98, "PBEsol": -0.93}, {"member": "In_Ga–O_i(-2)", "note": "The Ga is on or near a site of its own, 1.9 Å from the nearest part of the defect, and has 5 O at 1.88 to 1.94 Å. The empty site of O is of kind 3 of 3, which has 3 Ga at 1.84 to 1.94 Å in the perfect crystal. The site of Ga that holds In is of kind 2 of 2, which has 6 O at 1.94 to 2.07 Å in the perfect crystal.", "r²SCAN": -1.13, "HSE06": -1.14, "PBEsol": -1.11}, {"member": "Si_Ga–O_i(-1)", "note": "The Ga is on or near a site of its own, 1.9 Å from the nearest part of the defect, and has 5 O at 1.87 to 1.99 Å. The site of Ga that holds Si is of kind 1 of 2, which has 4 O at 1.84 to 1.87 Å in the perfect crystal.", "r²SCAN": -0.7, "HSE06": -0.71, "PBEsol": -0.7}, {"member": "Sn_Ga–O_i(-1)", "note": "The Ga is on or near a site of its own, 2.0 Å from the nearest part of the defect, and has 5 O at 1.86 to 1.96 Å. The empty site of O is of kind 3 of 3, which has 3 Ga at 1.84 to 1.94 Å in the perfect crystal. The site of Ga that holds Sn is of kind 2 of 2, which has 6 O at 1.94 to 2.07 Å in the perfect crystal.", "r²SCAN": -0.68, "HSE06": -0.68, "PBEsol": -0.68}, {"member": "Ti_Ga–O_i(+1)", "note": "The Ga is on or near a site of its own, 2.1 Å from the nearest part of the defect, and has 5 O at 1.81 to 2.08 Å. The site of Ga that holds Ti is of kind 2 of 2, which has 6 O at 1.94 to 2.07 Å in the perfect crystal. The site of O that holds O and O is of kind 3 of 3, which has 3 Ga at 1.84 to 1.94 Å in the perfect crystal.", "r²SCAN": 0.83, "HSE06": 0.86, "PBEsol": 0.76}, {"member": "Ti_Ga–O_i(-1)", "note": "The Ga is on or near a site of its own, 1.9 Å from the nearest part of the defect, and has 5 O at 1.89 to 1.93 Å. The site of Ga that holds Ti is of kind 2 of 2, which has 6 O at 1.94 to 2.07 Å in the perfect crystal.", "r²SCAN": -0.87, "HSE06": -0.89, "PBEsol": -0.86}, {"member": "Zr_Ga–O_i(+1)", "note": "The Ga is on or near a site of its own, 2.1 Å from the nearest part of the defect, and has 5 O at 1.82 to 2.05 Å. The site of Ga that holds Zr is of kind 2 of 2, which has 6 O at 1.94 to 2.07 Å in the perfect crystal. The site of O that holds O and O is of kind 3 of 3, which has 3 Ga at 1.84 to 1.94 Å in the perfect crystal.", "r²SCAN": 0.78, "HSE06": 0.82, "PBEsol": 0.71}, {"member": "Zr_Ga–O_i(-1)", "note": "The Ga is on or near a site of its own, 1.9 Å from the nearest part of the defect, and has 5 O at 1.89 to 1.91 Å. The site of Ga that holds Zr is of kind 2 of 2, which has 6 O at 1.94 to 2.07 Å in the perfect crystal.", "r²SCAN": -0.94, "HSE06": -0.96, "PBEsol": -0.92}], "agreement": {"margin": 0.1, "all methods": {"on_each_member's_sign": {"agree": 11, "disagree": 0}, "on_each_pair's_order": {"agree": 42, "disagree": 0, "too_close_to_tell": 13}}, "HSE06 against r²SCAN": {"on_each_member's_sign": {"agree": 11, "disagree": 0}, "on_each_pair's_order": {"agree": 43, "disagree": 0, "too_close_to_tell": 12}, "mean_difference": 0.0, "mean_absolute_difference_as_percent_of_the_mean_size": 2.3, "mean_absolute_difference_in_changes_between_members_as_percent_of_their_mean_size": 3.2}, "PBEsol against r²SCAN": {"on_each_member's_sign": {"agree": 11, "disagree": 0}, "on_each_pair's_order": {"agree": 42, "disagree": 0, "too_close_to_tell": 13}, "mean_difference": -0.0118, "mean_absolute_difference_as_percent_of_the_mean_size": 3.1, "mean_absolute_difference_in_changes_between_members_as_percent_of_their_mean_size": 5.0}}}]}